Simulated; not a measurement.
{"material": "Pnma Ba₅P₄(010) on P-4m2 AlInAs₂(001) [zincblende (100)]", "family": "junctions of semiconductors and insulators", "design": {"substrate": "AlInAs2", "film": "Ba5P4", "fit": 1}, "method": "Our DFT code. r²SCAN+rVV10 with PAW at 480 eV and a dipole correction, on two stoichiometric slabs that meet at one interface, in vacuum. A metal's slab is about 12 Å thick, and another's about 18 to 22 Å, or less in the densest crystals. The learned potential PET-MAD, with D3, thins the strained film, relaxes each slab's far face, and searches the placings of a few stored endings. It moves a magnetic metal, and some other magnets, only as a whole, and those thin as a usual metal does. For up to three pairs of endings, DFT then relaxes up to 6 Å on each side of the interface, with the rest of the film rigid, and the same atoms of each slab alone. The values are those of the pair with the highest work of separation less the cost of its two cuts, which is the potential's less what the bare slabs gain in DFT. Band edges are the unstrained bulk crystals' in HSE06, plus spin–orbit shifts from r²SCAN in VASP where an element is as heavy as Cu (in a magnet, only with Se, Br, Te or I). They are lined up by the atoms' potentials in each slab's middle, and followed to the interface along any field there. Where a metal's carriers enter r²SCAN's own bands, they are read just behind the relaxed atoms. The crystals were relaxed once beforehand in VASP's r²SCAN+rVV10, and PET-MAD ranked their faces.", "check_against_measurements": {"summary": "The valence offsets were compared with published measurements on 103 pairs, whatever face was measured, and the conduction offsets on 40, many of them derived from measured gaps. They were 0.91 and 0.93 eV off (root mean square). Half of the valence offsets were within 0.38 eV, but 19 missed by over 1 eV, and the worst by 3.9 eV. Sorted afterwards, those with a face that is said to be made neutral by a partly filled plane, or with a warning of a field, did no better than predicting no change, and those with a gap of over 6 eV were about 1.2 eV off. The work and the dipole are unchecked. About a fifth of the library was added after this comparison: most of its magnets, ordered alloys and semimetals, every crystal of over 24 atoms, and those with Pr, Nd or a noble gas.", "properties": {"valence offset": {"bar": "missed, with a mean error in a change of 0.92 eV, against a bar of 0.35 and 1.76 for predicting no change", "least_change_taken_as_resolved": "0.95 eV"}, "conduction offset": {"bar": "missed, with a mean error in a change of 0.70 eV, against a bar of 0.35 and 1.42 for predicting no change", "least_change_taken_as_resolved": "0.95 eV"}}}, "no_result": "The band edges of bulk Ba₅P₄ couldn't be calculated, so no DFT was run on the interface. The electrons did not reach self-consistency.", "run_times": ["structure search with the learned potential PET-MAD and D3 (118 atoms): 210 s on 16 vCPUs (AMD EPYC).", "r²SCAN+rVV10 potentials and edges of a bulk crystal in our DFT code, 2 runs (4 to 36 atoms): 4 to 35 s each on 16 vCPUs (AMD EPYC, Intel Xeon).", "HSE06 band edges of a bulk crystal in our DFT code (4 atoms): 7 s on 16 vCPUs (AMD EPYC).", "HSE06 band edges of a bulk crystal in our DFT code (36 atoms): 22 s on 60 vCPUs (AMD EPYC)."]}